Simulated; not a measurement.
{"formula": "ZnCm2TiO6", "space_group": "P2_1/c", "property": "magnetic ground state among collinear orders", "method": {"name": "r²SCAN", "program": "dft", "known_error": "On compounds of Ce, Yb and the actinides in our tests, it told rightly whether a magnet has a net moment or is an antiferromagnet in 29 of 41, and gave moments to 30 of 43 that have no magnetic order."}, "notes": ["The moments are spins alone, and a site's is that within a sphere whose radius is about 0.4 of its atom's shortest bond.", "The values with spin–orbit coupling rest on a further run, with no atom moved and the spins started along c. All the others leave it out.", "Nearly all the compounds of Cm from which the hull is built are copies of like elements' compounds, so a missing competing phase is likelier than usual.", "In a wide-gap oxide of Ti, V, Nb, Ta, Mo or W, the gap in r²SCAN is typically 0 to 15% below the measured edge of absorption, by our tests.", "With spin–orbit coupling a gap in r²SCAN is usually too narrow, so it needn't be nearer the real one than the gap without."], "caution": "Some of these results are doubtful; see the notes after them.", "structure": {"cell": {"a": 5.428, "b": 5.677, "c": 9.451, "beta": 124.75}, "sites": [["Zn", "2a", 0, 0, 0], ["Cm", "4e", 0.2337, 0.0605, 0.749], ["Ti", "2d", 0.5, 0, 0.5], ["O", "4e", 0.1592, 0.1907, 0.4506], ["O", "4e", 0.2571, 0.711, 0.446], ["O", "4e", 0.3574, 0.0316, 0.2579]], "relaxed_in": "r²SCAN", "starting_structure": "a guess, made by putting other elements into another crystal's structure, with its cell estimated from like compounds, by learned potentials and a fit to DFT's volumes"}, "values": {"magnetic_order": "antiferromagnetic", "kind_of_order_is_decided_in_this_method": true, "net_moment_μB_per_formula_unit": 0.0, "site_moments_μB": {"Cm": [6.37, -6.37]}, "with_spin_orbit": {"sizes_of_spin_moments_μB": {"Cm": 6.19}}, "without_it_on_the_same_k_points": {"sizes_of_spin_moments_μB": {"Cm": 6.37}}, "list_of_orders": [{"order": "the ground state's order (spins opposed in all of the Cm–Cm pairs at 3.81 Å, all at 3.93 Å, all at 3.96 Å, none at 5.19 Å and none at 5.21 Å)", "energy_meV_per_magnetic_atom": -13.1}, {"order": "spins opposed in half of the Cm–Cm pairs at 3.81 Å, all at 3.93 Å, all at 3.96 Å, half at 5.19 Å and half at 5.21 Å", "energy_meV_per_magnetic_atom": -9.0}, {"order": "spins opposed in all of the Cm–Cm pairs at 3.81 Å, none at 3.93 Å, all at 3.96 Å, all at 5.19 Å and none at 5.21 Å", "energy_meV_per_magnetic_atom": -8.5}, {"order": "spins opposed in all of the Cm–Cm pairs at 3.81 Å, none at 3.93 Å, none at 3.96 Å, all at 5.19 Å and all at 5.21 Å", "energy_meV_per_magnetic_atom": -8.2}, {"order": "parallel spins", "energy_meV_per_magnetic_atom": 0}]}, "ground_state": {"method": "r²SCAN", "program": "dft", "energy_above_hull_meV_per_atom": 7}, "notes_on_the_results": {"notes": ["By their coarse meshes of k-points, the list's energies can be several meV off.", "Spins are opposed in all of the Cm–Cm pairs at 3.81 Å and in all at 3.93 Å. The spins form alternating (011) layers, 2.3 Å apart. The pairs that O bridges at over 140° are Cm–O–Cm at 5.19 Å (157°) and 5.21 Å (157°), all parallel.", "This is the lowest state found from 13 collinear starts. The list's distances and energies, per Cm, are from rougher runs with fewer k-points, on the structure relaxed from parallel spins. With the full k-points, and relaxed only where that promised a gain, this state lies 13.1 meV per Cm below parallel spins. Relaxing this order promised next to no gain, so its structure is the one to which the parallel start relaxed. The list leaves out further states, from −7.8 up."]}}